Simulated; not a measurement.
{"formula": "GeVS2", "space_group": "P6_3/mmc", "property": "orbital make-up of the electronic states", "method": {"name": "r²SCAN, with Löwdin's projections of the states", "program": "our DFT code", "known_error": "In our tests on 61 crystals, our DFT code and VASP agreed within 0.05 eV on a centre and 1 point on a share nine times in ten, but another choice of orbitals often changes a share by 10 to 60% of itself, and typically moves a centre by 0.1 eV, or by 0.3 for an early metal's d and 0.7 for a metal's p."}, "notes": ["Our DFT code projects the states on free atoms' orbitals, made orthogonal by Löwdin's method, and our own script averages over energy, so counts and shares are approximate.", "A shell's centre is the mean energy of the middle 80% of its filled states, over all its element's atoms, and its marks are the means around their 10% and 90% points. Its count includes its share of the bonds, so a formally empty shell has one too.", "Energies are from the Fermi level, and states are counted down to −17 eV. A shell may have gaps between its marks, so its centre is a mean and needn't be a level. Weight in a distant band can pull a mark far out, and the centre too.", "Densities of states are of both spins, and are converged to about 5%, except beside narrow peaks and in dips. Those at the Fermi level are averaged over about 0.1 eV, so beside a steep edge they take in its tail.", "The rest of the states lies in shells that aren't named, such as most elements' outer s, or in no orbital, as between the atoms. Most metals' empty p shells aren't projected on, so their neighbours' counts and shares take in part of that weight."], "values": {"filled_shells": {"Ge 4s": {"electrons_per_atom": 1.8, "centre_eV": -7.52, "lower_mark_eV": -10.6, "upper_mark_eV": -2.0}, "Ge 4p": {"electrons_per_atom": 2.1, "centre_eV": null, "lower_mark_eV": null, "upper_mark_eV": -0.7}, "V 3d": {"electrons_per_atom": 4.0, "centre_eV": -2.45, "lower_mark_eV": -7.1, "upper_mark_eV": -0.3}, "S 3p": {"electrons_per_atom": 4.4, "centre_eV": -4.01, "lower_mark_eV": -6.6, "upper_mark_eV": -1.9}}, "states_at_the_fermi_level_per_eV_per_atom": 0.31, "mean_states_per_eV_per_atom_in_ranges_from_the_fermi_level": {"−1.5 to 0 eV": 0.42, "−0.3 to 0 eV": 0.54, "0 to 0.3 eV": 0.28, "0 to 1.5 eV": 0.3}, "shares_at_the_fermi_level_percent": {"V 3d": 58, "Ge 4p": 19, "S 3p": 12, "Ge 4s": 7, "the rest": 4}, "states_at_the_fermi_level_per_eV_per_atom_of_its_element": {"Ge 4s": 0.083, "Ge 4p": 0.24, "V 3d": 0.7, "S 3p": 0.075}}, "structure": {"cell": {"a": 3.145, "c": 16.346}, "sites": [["Ge", "2a", 0, 0, 0], ["V", "2c", "1/3", "2/3", 0.25], ["S", "4e", 0, 0, 0.1608]], "relaxed_in": "r²SCAN", "starting_structure": "a guess, made by putting other elements into a structure that a learned potential had relaxed, and scaling its cell"}, "ground_state": {"method": "r²SCAN", "program": "our DFT code", "energy_above_hull_meV_per_atom": 176, "magnetic_order": "none"}, "notes_on_the_results": {"notes": ["Part of Ge 4p lies far down, among the s bands, which pull its lower mark down to −10.0 eV, and can pull its centre too, which comes out at −3.51 eV, so neither is given as a value.", "Within 1.5 eV of the Fermi level the density of states, per eV and atom and averaged over about 0.1 eV, is highest (0.93) at the upper end of that range. Within 1.5 eV of the Fermi level it is lowest (0.13) at +0.65 eV."]}, "run_times": {"this_property": ["Our DFT code, r²SCAN single point with density of states (8 atoms, 507 k-points, 2,304-point k-mesh for the density of states): 21 s on 4 vCPUs (AMD EPYC)."]}}